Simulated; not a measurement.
{"formula": "La3IrIn3Sn2", "space_group": "P-62m", "property": "Bader charges", "method": {"name": "r²SCAN, with Bader's analysis of the density", "program": "our DFT code", "known_error": "In our tests on over 100 crystals, our DFT code's and VASP's mean charges of an element differed by 0.01 e in the median, and by about 0.3 e at most, in perchlorates, where our DFT code's match a calculation with all the electrons."}, "notes": ["A Bader charge is not an oxidation state: in a salt it's usually smaller, and in an alloy it also counts how the atoms share the space.", "Our own script averages the atoms' charges, and gives any maximum of the density on a bond between two like atoms of a non-metal or metalloid to those atoms.", "Electrons between the atoms, as in an electride, count as an atom's unless the density has a maximum there.", "The values leave out spin–orbit coupling."], "values": {"mean_charges_e": {"La": 1.39, "Ir": -1.6, "In": 0.0, "Sn": -1.28}, "mean_basin_volumes_Å3": {"La": 24.2, "Ir": 27.3, "In": 24.2, "Sn": 34.3}}, "structure": {"cell": {"a": 7.777, "c": 4.609}, "sites": [["La", "3f", 0.389, 0, 0], ["Ir", "1a", 0, 0, 0], ["In", "3g", 0.7718, 0, 0.5], ["Sn", "2d", "1/3", "2/3", 0.5]], "relaxed_in": "r²SCAN", "starting_structure": "a guess, made by putting other elements into another crystal's structure, and relaxing or resizing it with learned potentials"}, "ground_state": {"method": "r²SCAN", "program": "our DFT code", "energy_above_hull_meV_per_atom": 0, "magnetic_order": "none"}, "run_times": {"this_property": ["Our DFT code, r²SCAN single point with Bader charges (9 atoms, 539 k-points): 40 s on 4 vCPUs (AMD EPYC)."]}}